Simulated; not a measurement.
{"series": "Local modes of N_O–v_O in litharge-type SnO, by charge", "what_changes": "the charge", "about": "These values are gathered from the members' own records, and the series may have further members that aren't given here. A pair of members is compared in the methods that have both. The methods disagree on it if two put it in opposite orders, each by more than any stated margin, and it's otherwise too close to tell if one is within that margin. Signs are counted likewise. A percentage is null where the mean size is within the margin. Agreement between methods doesn't show that they're right.", "quantities": [{"quantity": "the harmonic wavenumber of the highest local vibrational mode of the defect's light atoms and their neighbours, in cm⁻¹", "methods_and_checks": ["Plane-wave PAW DFT in VASP, by finite displacements, in cells of 64 to 224 sites. Each method relaxes the defect itself, on one fixed lattice. A mode counts as local only outside the host's phonon bands, so a defect with none may still vibrate faster than one whose mode lies in a gap between them. Another method's value is for the mode that is highest in r²SCAN, though it may not be that method's own highest. It's r²SCAN's value times their ratio, which may be from a smaller cell or fewer k-points. A small v is a vacancy. For modes of heavier atoms, r²SCAN passed a check against 45 measured lines in semiconductors, with none in an oxide. It found no mode for one. Its harmonic values of the rest were 2.0% off on average and 9% at worst, and its changes between defects in one host were 8% off, with the right sign in 269 of the 270 that were over 3%. HSE06 was about 2% off, and PBEsol and RPBE 3 to 4% too low."], "members": [{"member": "-1", "note": "In r²SCAN it lies 5% above the host's phonon bands, but so near them that the longest longitudinal optical waves, which the cell lacks, may reach it. The light atom with the largest share is N (74%), which is nearest to Sn at 2.16 Å and Sn at 2.16 Å.", "r²SCAN": 563.0, "HSE06": 564.0, "PBEsol": 543.0, "RPBE": 561.0}, {"member": "+1", "note": "In r²SCAN it lies 11% above the host's phonon bands. The light atom with the largest share is N (72%), which is nearest to Sn at 2.15 Å and Sn at 2.16 Å.", "r²SCAN": 594.0, "HSE06": 596.0, "PBEsol": 573.0, "RPBE": 581.0}], "agreement": {"margin": 10.0, "all methods": {"on_each_member's_sign": {"agree": 2, "disagree": 0}, "on_each_pair's_order": {"agree": 1, "disagree": 0}}, "HSE06 against r²SCAN": {"on_each_member's_sign": {"agree": 2, "disagree": 0}, "on_each_pair's_order": {"agree": 1, "disagree": 0}, "mean_difference": 1.5, "mean_absolute_difference_as_percent_of_the_mean_size": 0.3, "mean_absolute_difference_in_changes_between_members_as_percent_of_their_mean_size": 3.2}, "PBEsol against r²SCAN": {"on_each_member's_sign": {"agree": 2, "disagree": 0}, "on_each_pair's_order": {"agree": 1, "disagree": 0}, "mean_difference": -20.5, "mean_absolute_difference_as_percent_of_the_mean_size": 3.5, "mean_absolute_difference_in_changes_between_members_as_percent_of_their_mean_size": 3.2}, "RPBE against r²SCAN": {"on_each_member's_sign": {"agree": 2, "disagree": 0}, "on_each_pair's_order": {"agree": 1, "disagree": 0}, "mean_difference": -7.5, "mean_absolute_difference_as_percent_of_the_mean_size": 1.3, "mean_absolute_difference_in_changes_between_members_as_percent_of_their_mean_size": 35.5}}}]}